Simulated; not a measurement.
{"property": "how strain changes a point defect's energies", "host": "β-Ga2O3", "formula": "Ga2O3", "defect": "Be on a site of Ga paired with Ti on a site of Ga", "symbol": "Be_Ga–Ti_Ga", "method": "Plane-wave PAW DFT, in a supercell of 170 sites with one k-point away from Γ, Gaussian smearing of 0.01 eV and no symmetry, at 0 K and without vibrations, dispersion or spin–orbit coupling. Each charge starts from its own lowest site, structure and spin, which a search of many sites, rebonded shapes and random moves had found in r²SCAN and HSE06, without strain and with an older build. HSE06 relaxed the atoms to 0.005 eV/Å without strain, and to 0.01 at each strain of the series. DD-r²SCAN and r²SCAN each moved the atoms again, without strain. Each method has its own lattice and elastic constants, and its cutoff's middle is 510 eV in HSE06, 570 eV in DD-r²SCAN and 570 eV in r²SCAN. DD-r²SCAN is a dielectric-dependent global hybrid on r²SCAN, whose 26.5% of exact exchange is the inverse of r²SCAN's optical permittivity. G₀W₀ gives only the slope of the host's gap, on r²SCAN's orbitals and lattice and among 4×2×2 k-points, and warned that its gap or screening isn't converged. Each relaxed cell was searched for lower electronic states, with an open shell's net spin held. A strained one starts from the unstrained structure and magnetic order, so another form may come lower under strain. Dipoles come from the stress less the perfect supercell's, averaged over the defect's own symmetry. Charged formation energies have Kumagai and Oba's correction, with r²SCAN's static permittivity and its slope in the strain. Their dipoles take the band edge's own slope, in place of the program's estimated offset.", "known_error": "Against measurements, and as a share of their mean size, HSE06 missed the volumes of 12 dopants in Si, Ge, GaAs and diamond by 20% on average, the pressure shifts of 16 levels in Si, Ge, GaAs and InP by 19%, and the traceless dipoles of 6 defects in Si and diamond by 26%, with every clear sign right. Most of those levels' shifts are largely the band's own. No other host was checked, and so no oxide or nitride.", "definitions": "Strain and stress are positive in tension. The conventional cell's a lies along x and its b in the plane of x and y, and tensors are listed as xx, yy, zz, yz, xz and xy. The elastic dipole is minus the formation energy's slope in the strain, with the atoms' chemical potentials fixed. The relaxation volume is that energy's slope in the pressure, where 1 Å³ is 6.24 meV/GPa. It's the crystal's change of volume at a fixed number of sites. An atom's listed neighbours are only its nearest, and may leave out bonds that are over about a tenth longer. A charged defect's values depend on where its electrons go, and have the Fermi level tied to the valence band's top unless they name the conduction band. Where a strain splits either edge, dipoles and slopes take its mean, while the series takes the highest valence state and the lowest conduction one. Under biaxial strain the crystal is a film on the named plane with a free face, and under uniaxial stress a bar along the named direction with free sides, both by linear elasticity. The values hold only for the printed form and its copies under the host's symmetry. Any form on an unlike site or along an unlike bond wasn't strained, though it can lie close in energy and have slopes of the other sign.", "notes": ["By the search it can also take the charge +2, at which it wasn't strained.", "All the methods share a supercell and k-point that needn't have the host's symmetry. Where an unpaired electron has nearly equal orbitals to choose from, that can pick one or turn the dipole."], "host_crystal": {"space_group": "C2/m", "a_b_c_Å": {"HSE06": [12.279, 3.042, 5.808], "DD-r²SCAN": [12.163, 3.017, 5.77], "r²SCAN": [12.256, 3.04, 5.809]}, "β_in_HSE06_degrees": 103.8, "volume_per_atom_Å3": {"HSE06": 10.53, "DD-r²SCAN": 10.28, "r²SCAN": 10.51}, "bulk_modulus_GPa": {"HSE06": 181, "DD-r²SCAN": 197, "r²SCAN": 181}, "elastic_constants_in_HSE06_GPa": {"C11": 246, "C12": 127, "C13": 135, "C15": -19, "C22": 357, "C23": 81, "C25": 14, "C33": 358, "C35": 8, "C44": 52, "C46": 18, "C55": 76, "C66": 99}, "band_gap_eV": {"HSE06": 4.19, "DD-r²SCAN": 5.74, "r²SCAN": 3.02}, "gap_under_pressure_meV_per_GPa": {"HSE06": 46.3, "DD-r²SCAN": 44.7, "r²SCAN": 45.0, "G₀W₀": 53.8}, "dipole_to_add_per_unit_charge_for_the_conduction_band_in_HSE06_eV": [8.4, 7.8, 9.0, 0.0, -0.6, 0.0]}, "states": [{"charge": 1, "net_spin_μB": 1, "structure_in_HSE06": {"point_group_within_0.04_Å": "m", "in_words": "One Be has 3 O at 1.59 to 1.69 Å, and lies 0.27 Å from a site of Ga, which in the perfect crystal has 4 neighbours at a mean 1.84 Å. One Ti has 6 O at 1.87 to 2.10 Å, and lies on a site of Ga, which in the perfect crystal has 6 neighbours at a mean 2.00 Å. The largest moments, in μB, are 0.86 on O.", "nearest_atoms_Å": ["Be 1.61 0.00 -0.15", "Ti -1.62 0.00 0.15", "O 2.44 -1.36 -0.11", "O 2.44 1.36 -0.10", "O 0.23 0.00 0.81", "O -1.39 -1.47 -0.98", "O -1.39 1.47 -0.97", "O 1.15 0.00 -2.02", "O -3.59 0.00 -0.12", "O -1.88 1.49 1.60", "O -1.87 -1.49 1.60"]}, "Bader_charges_and_volumes_in_HSE06": "Be +1.76 e and 1.5 Å³; Ti +2.46 e and 6.8 Å³; the perfect host's Ga +2.01 e and 7.7 Å³; the perfect host's O -1.34 e and 12.4 Å³", "elastic_dipole_eV": {"HSE06": [-7.2, -7.7, -3.4, 0.0, 0.7, 0.0], "DD-r²SCAN": [-6.9, -7.3, -3.0, 0.0, 1.1, 0.0], "r²SCAN": [-6.9, -7.5, -5.3, 0.0, 0.1, 0.0]}, "relaxation_volume_Å3": {"HSE06": -5.6, "DD-r²SCAN": -4.8, "r²SCAN": -5.9}, "relaxation_volume_with_the_Fermi_level_at_the_conduction_band_Å3": {"HSE06": 1.8, "DD-r²SCAN": 2.3, "r²SCAN": 1.3}, "slopes_of_the_formation_energy": {"meV_per_%_of_biaxial_strain": {"(0 0 1)": {"HSE06": 128, "DD-r²SCAN": 122, "r²SCAN": 110}}, "meV_per_%_of_strain_under_uniaxial_stress": {"[1 0 0]": {"HSE06": 37, "DD-r²SCAN": 35, "r²SCAN": 29}}}}, {"charge": 0, "net_spin_μB": 0, "structure_in_HSE06": {"point_group_within_0.1_Å": "1", "in_words": "One Be has 3 O at 1.61 to 1.70 Å and 1 O at 1.91 Å, and lies 0.20 Å from a site of Ga, which in the perfect crystal has 4 neighbours at a mean 1.84 Å. One Ti has 5 O at 1.78 to 2.11 Å and 1 O at 2.26 Å, and lies 0.19 Å from a site of Ga, which in the perfect crystal has 6 neighbours at a mean 2.00 Å.", "nearest_atoms_Å": ["Be 0.10 -0.72 1.47", "Ti -0.11 0.72 -1.47", "O 0.96 -2.08 1.57", "O 0.97 0.65 1.59", "O -1.23 -0.71 2.53", "O -0.36 -0.67 -0.38", "O -0.39 2.27 -0.46", "O 1.82 0.79 -1.32", "O -1.97 0.79 -2.27", "O 0.07 -0.70 -3.02", "O 0.06 2.33 -3.04"]}, "Bader_charges_and_volumes_in_HSE06": "Be +1.76 e and 1.5 Å³; Ti +2.41 e and 6.9 Å³", "elastic_dipole_eV": {"HSE06": [-6.9, -9.7, -6.2, -0.1, 0.6, -0.1], "DD-r²SCAN": [-6.8, -9.5, -6.6, 0.0, 0.7, 0.0], "r²SCAN": [-6.6, -9.0, -6.5, -0.1, 0.6, 0.0]}, "relaxation_volume_Å3": {"HSE06": -6.6, "DD-r²SCAN": -6.1, "r²SCAN": -6.4}, "slopes_of_the_formation_energy": {"meV_per_%_of_biaxial_strain": {"(0 0 1)": {"HSE06": 128, "DD-r²SCAN": 121, "r²SCAN": 114}}, "meV_per_%_of_strain_under_uniaxial_stress": {"[1 0 0]": {"HSE06": 19, "DD-r²SCAN": 17, "r²SCAN": 16}}}}, {"charge": -1, "net_spin_μB": 1, "structure_in_HSE06": {"point_group_within_0.04_Å": "1", "in_words": "One Ti has 6 O at 1.93 to 2.15 Å, and lies on a site of Ga, which in the perfect crystal has 6 neighbours at a mean 2.00 Å. One Be has 4 O at 1.65 to 1.82 Å, and lies on a site of Ga, which in the perfect crystal has 4 neighbours at a mean 1.84 Å. The largest moments, in μB, are 0.88 on Ti.", "nearest_atoms_Å": ["Be -1.38 -0.76 -0.32", "Ti 1.38 0.76 0.31", "O -0.50 -2.12 -0.03", "O -0.52 0.64 -0.03", "O -1.82 -0.74 -1.93", "O -2.70 -0.74 0.93", "O 1.87 -0.80 -0.87", "O 1.81 2.34 -0.86", "O 1.33 -0.81 1.75", "O 3.37 0.78 1.01", "O 1.32 2.36 1.75"]}, "Bader_charges_and_volumes_in_HSE06": "Ti +2.08 e and 8.1 Å³; Be +1.76 e and 1.5 Å³", "elastic_dipole_eV": {"HSE06": [-3.8, -4.4, -5.5, -0.1, 0.1, 0.1], "DD-r²SCAN": [-3.5, -3.9, -5.2, -0.1, 0.1, 0.2], "r²SCAN": [-3.3, -3.7, -5.6, -0.1, 0.3, 0.1]}, "relaxation_volume_Å3": {"HSE06": -3.9, "DD-r²SCAN": -3.3, "r²SCAN": -3.5}, "relaxation_volume_with_the_Fermi_level_at_the_conduction_band_Å3": {"HSE06": -11.3, "DD-r²SCAN": -10.5, "r²SCAN": -10.8}, "slopes_of_the_formation_energy": {"meV_per_%_of_biaxial_strain": {"(0 0 1)": {"HSE06": 49, "DD-r²SCAN": 41, "r²SCAN": 34}}, "meV_per_%_of_strain_under_uniaxial_stress": {"[1 0 0]": {"HSE06": 7, "DD-r²SCAN": 6, "r²SCAN": 2}}}}], "levels": [{"transition": "(+1/0)", "notes": ["These charges' lowest forms are different centres, on unlike sites, along unlike axes or with their parts exchanged. So this level and its shifts hold only if the defect can move from one to the other.", "In r²SCAN it lies outside the gap."], "above_the_valence_band_eV": {"HSE06": 0.67, "DD-r²SCAN": 1.47, "r²SCAN": -0.13}, "growth_of_its_distance_from_the_valence_band_meV_per_GPa": {"HSE06": -7, "DD-r²SCAN": -8, "r²SCAN": -3}, "growth_of_its_distance_from_the_conduction_band_meV_per_GPa": {"HSE06": 53, "DD-r²SCAN": 53, "r²SCAN": 48}}, {"transition": "(0/-1)", "notes": ["These charges' lowest forms are different centres, on unlike sites, along unlike axes or with their parts exchanged. So this level and its shifts hold only if the defect can move from one to the other.", "In r²SCAN it lies outside the gap."], "above_the_valence_band_eV": {"HSE06": 4.05, "DD-r²SCAN": 4.61, "r²SCAN": 3.51}, "growth_of_its_distance_from_the_valence_band_meV_per_GPa": {"HSE06": 17, "DD-r²SCAN": 17, "r²SCAN": 18}, "growth_of_its_distance_from_the_conduction_band_meV_per_GPa": {"HSE06": 29, "DD-r²SCAN": 27, "r²SCAN": 27}}], "agreement_of_the_methods": "Each of the defect's volumes and slopes has 3 methods. Of the 14 that aren't close to zero, they agree on every sign, and their range is a median 14% of the largest size. They agree on the order of the charges' volumes.", "series_in_HSE06": {"hydrostatic_pressure": {"volume_change_%": [-1.5, 0.0, 1.5], "pressure_GPa": [2.8, 0.0, -2.63], "band_gap_eV": [4.316, 4.19, 4.065], "charge_+1": {"change_in_formation_energy_meV": [-97, 0, 90], "the_same_at_the_conduction_band_meV": [29, 0, -35], "mean_distance_from_Be_to_its_3_nearest_O_Å": [1.618, 1.624, 1.628], "mean_distance_from_Ti_to_its_4_nearest_O_Å": [1.915, 1.92, 1.926]}, "charge_0": {"change_in_formation_energy_meV": [-117, 0, 107], "mean_distance_from_Be_to_its_3_nearest_O_Å": [1.642, 1.645, 1.638], "mean_distance_from_Ti_to_its_3_nearest_O_Å": [1.86, 1.864, 1.866]}, "charge_-1": {"change_in_formation_energy_meV": [-69, 0, 63], "mean_distance_from_Ti_to_its_6_nearest_O_Å": [2.051, 2.06, 2.069], "mean_distance_from_Be_to_its_4_nearest_O_Å": [1.688, 1.7, 1.712]}, "(+1/0)_between_different_centres_above_the_valence_band_eV": [0.654, 0.674, 0.691], "(0/-1)_between_different_centres_above_the_valence_band_eV": [4.094, 4.047, 4.002]}, "biaxial_strain_on_(0 0 1)": {"strain_%": [-2.0, -1.0, 0.0, 1.0, 2.0], "stress_GPa": [-7.17, -3.62, 0.0, 3.62, 7.17], "volume_change_per_unit_strain": 1.39, "band_gap_eV": [4.386, 4.293, 4.19, 4.038, 3.861], "rise_of_the_valence_top_beyond_its_mean_slope_meV": [-2, -1, 0, 41, 98], "charge_+1": {"change_in_formation_energy_meV": [-263, -129, 0, 165, 337], "the_same_at_the_conduction_band_meV": [-67, -27, 0, 13, 8], "mean_distance_from_Be_to_its_3_nearest_O_Å": [1.584, 1.606, 1.624, 1.641, 1.658], "mean_distance_from_Ti_to_its_4_nearest_O_Å": [1.912, 1.915, 1.92, 1.925, 1.931]}, "charge_0": {"change_in_formation_energy_meV": [-264, -130, 0, 126, 244], "mean_distance_from_Be_to_its_3_nearest_O_Å": [1.588, 1.623, 1.645, 1.664, 1.683], "mean_distance_from_Ti_to_its_3_nearest_O_Å": [1.851, 1.858, 1.864, 1.869, 1.874]}, "charge_-1": {"change_in_formation_energy_meV": [-104, -50, 0, 3, -19], "mean_distance_from_Ti_to_its_6_nearest_O_Å": [2.043, 2.051, 2.06, 2.069, 2.078], "mean_distance_from_Be_to_its_4_nearest_O_Å": [1.684, 1.691, 1.7, 1.709, 1.718]}, "(+1/0)_between_different_centres_above_the_valence_band_eV": [0.673, 0.674, 0.674, 0.635, 0.581], "(0/-1)_between_different_centres_above_the_valence_band_eV": [4.207, 4.126, 4.047, 3.924, 3.784]}, "uniaxial_stress_along_[1 0 0]": {"strain_%": [-1.0, 0.0, 1.0], "stress_GPa": [-1.6, 0.0, 1.59], "volume_change_per_unit_strain": 0.39, "band_gap_eV": [4.221, 4.19, 4.157], "charge_+1": {"change_in_formation_energy_meV": [-37, 0, 40], "the_same_at_the_conduction_band_meV": [-6, 0, 7], "mean_distance_from_Be_to_its_3_nearest_O_Å": [1.619, 1.624, 1.629], "mean_distance_from_Ti_to_its_4_nearest_O_Å": [1.916, 1.92, 1.924]}, "charge_0": {"change_in_formation_energy_meV": [-19, 0, 19], "mean_distance_from_Be_to_its_3_nearest_O_Å": [1.639, 1.645, 1.65], "mean_distance_from_Ti_to_its_3_nearest_O_Å": [1.862, 1.864, 1.865]}, "charge_-1": {"change_in_formation_energy_meV": [-6, 0, 4], "mean_distance_from_Ti_to_its_6_nearest_O_Å": [2.058, 2.06, 2.062], "mean_distance_from_Be_to_its_4_nearest_O_Å": [1.697, 1.7, 1.703]}, "(+1/0)_between_different_centres_above_the_valence_band_eV": [0.692, 0.674, 0.654], "(0/-1)_between_different_centres_above_the_valence_band_eV": [4.06, 4.047, 4.031]}}, "run_times": ["HSE06 relaxation and search for lower states of the perfect supercell, in the DFT code (170 atoms): 29 s on one H200.", "HSE06 relaxation and search for lower states, in the DFT code, 3 runs (170 atoms): 31 to 64 s each on one H100.", "HSE06 relaxations and searches for lower states under strain of the perfect supercell, in the DFT code, 2 runs (170 atoms): 53 to 57 s each on one H200.", "HSE06 relaxations and searches for lower states under strain of the perfect supercell, in the DFT code (170 atoms): 91 s on one H100.", "HSE06 relaxations and searches for lower states under strain, in the DFT code, 3 runs (170 atoms): 200 to 345 s each on one H100.", "DD-r²SCAN relaxation and search for lower states of the perfect supercell, in the DFT code (170 atoms): 42 s on one H200.", "DD-r²SCAN relaxation and search for lower states, in the DFT code, 3 runs (170 atoms): 50 to 72 s each on one H100.", "r²SCAN relaxation and search for lower states of the perfect supercell, in the DFT code (170 atoms): 139 s on 8 vCPUs (AMD EPYC).", "r²SCAN relaxation and search for lower states, in the DFT code, 3 runs (170 atoms): 292 to 552 s each on 8 vCPUs (AMD EPYC 9755)."]}